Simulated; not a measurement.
{"material": "Pm-3m NdCd(100) on I4/mmm Ba₄As₂O(001)", "family": "metals on semiconductors and insulators", "design": {"substrate": "Ba4As2O", "film": "NdCd", "fit": 1}, "method": "One abrupt interface between two stoichiometric slabs in vacuum, at 0 K, with the film strained to the substrate. Indices are on the axes of each space group's standard setting. Each crystal was relaxed beforehand in r²SCAN+rVV10 in VASP. The learned potential PET-MAD ranked its faces and endings, and with D3 chose the arrangement, and but for magnetic metals and some other magnets set the film's thinning and inner displacements and each slab's far face, which DFT holds as they are. r²SCAN+rVV10 in our DFT code (PAW, 480 eV, dipole correction) relaxed up to 6 Å on each side of the interface, and the same atoms of each slab alone, for up to three pairs of endings. The values are those of the pair with the highest work of separation less the cost of its two cuts, which is the potential's less what the bare slabs gain in DFT. Band edges are those of the unstrained bulk crystals in HSE06, plus any spin–orbit shift from r²SCAN in VASP, lined up by the atoms' potentials in each slab's middle, and followed to the interface along any field there.", "check_against_measurements": {"summary": "The barriers were compared with published measurements on 249 pairs, whatever face was measured and with a pair's two barriers related by its measured gap, and were 0.45 eV off for electrons and 0.53 for holes (root mean square), with the largest misses on wide gaps. Their differences between two substrates under one metal beat predicting none, though for electrons only narrowly without the gaps of over 5 eV, but those between two metals on one substrate didn't: they were 0.44 eV off against 0.38, though 70% of those measured at 0.2 eV or more had the right sign. The works were compared with those of 62 pairs, mostly from liquid drops on ceramics or glass and then raised by 28% (the median by which the solid metals' calculated surface energies exceed their liquids' measured surface tensions), and were 0.76 J/m² too high on average, most of all on nitrides, SiC and diamond, and their differences were worse than predicting none (1.04 against 0.54 J/m²). The dipole is unchecked. Where two metals' barriers were calculated to differ by 0.65 eV or more, the measured difference was typically a third of that, so a ranking of metals is the calculation's, and may not hold in real contacts. The 25 electron barriers that were calculated at 0.6 eV or less, with 1.5 eV or more for holes, were 0.5 eV too low on average. About a fifth of the library was added after this comparison: most of its magnets, ordered alloys and semimetals, every crystal of over 24 atoms, and those with Pr, Nd or a noble gas. Eleven electron barriers with those metals, seven of them Cr's, were then 0.77 eV off, or 0.43 without Cr on BN, which was 2.2 eV too low. Three more were stopped unfinished.", "properties": {"electron barrier": {"bar": "missed, with an error in a change of substrate of 0.63 eV, against a bar of 0.40 and 1.31 for predicting no change", "least_change_taken_as_resolved": "0.65 eV"}, "hole barrier": {"bar": "missed, with an error in a change of substrate of 0.80 eV, against a bar of 0.40 and 1.71 for predicting no change", "least_change_taken_as_resolved": "0.8 eV"}}, "failed": {"a barrier's change between two metals on one substrate": "an error of 0.44 eV, against a bar of 0.40 and 0.38 for predicting no change", "work of separation": "an error in a change of 1.04 J/m², against a bar of 0.45 and 0.54 for predicting no change"}}, "known_limit": "Against measurements of liquid metals on crystals with a gap, this method's works of separation did worse than predicting no change. They are those of ideal, clean faces, and can be many times the measured ones, above all on diamond, SiC and nitrides. Our DFT code often warns that a k-mesh, which is shifted off Γ, lacks the crystal's symmetry. For 107 bulk crystals with that warning, the HSE06 gaps were within 0.1 eV of VASP's. Its effect on the slabs is untested.", "warnings": ["The 4f electrons of Nd are held in the core, as for a trivalent atom, by pslibrary's PAW files with an added f projector that was set by agreement with VASP.", "Nothing tests how far the two crystals would react in time, or whether this interface could be grown. Other faces, endings or oxygen contents can give very different values."], "caution": "Some of these results are doubtful; see the notes after them.", "substrate": {"formula": "Ba4As2O", "space_group": "I4/mmm", "lattice_lengths_A": [5.136, 5.136, 17.242], "face": "(001)", "cells_in_the_ending": 1, "outer_planes_before_relaxing": "Ba, As at 0.7 Å", "on_the_relaxed_bare_face": "each element's outermost atom lies at a depth of 0.0 Å for Ba, 0.7 Å for As and 2.5 Å for O", "hse06_gap_eV": 1.13, "r2scan_rvv10_gap_without_spin_orbit_coupling_eV": 0.94, "spin_orbit_coupling_included": true, "bare_ionisation_energy_eV": 3.28, "bare_electron_affinity_eV": 2.15}, "film": {"formula": "NdCd", "space_group": "Pm-3m", "lattice_lengths_A": [3.823, 3.823, 3.823], "face": "(100)", "cells_in_the_ending": 1, "outer_planes_before_relaxing": "Cd, Nd at 1.9 Å", "on_the_relaxed_bare_face": "each element's outermost atom lies at a depth of 0.0 Å for Cd and 1.9 Å for Nd", "note": "The lattice lengths are the unstrained crystal's, and the bare levels the strained film's.", "bare_work_function_eV": 4.02}, "fit": "9 cells of NdCd(100) on 5 of Ba₄As₂O(001), with [001] along [2-10], in 131.9 Å² and 177 atoms; the film is strained by +0.1% and +0.1% in the plane and −0.3% along its normal", "values": {"electron_barrier_eV": -0.13, "hole_barrier_eV": 1.26, "work_of_separation_J_per_m2": 0.91, "shortest_distance_across_A": 2.6, "interface_dipole_eV": 2.01}, "standard_errors": {"work_of_separation_J_per_m2": 0.03, "electron_barrier_eV": 0.25, "hole_barrier_eV": 0.25, "interface_dipole_eV": 0.47, "shortest_distance_across_A": 0.22}, "definitions": {"electron_barrier_eV": "The substrate's conduction edge less the Fermi level.", "hole_barrier_eV": "The Fermi level less the substrate's valence edge.", "work_of_separation_J_per_m2": "The energy to part the interface into two relaxed slabs, with the film still strained.", "shortest_distance_across_A": "The shortest distance between an atom of the substrate and one of the film.", "interface_dipole_eV": "How far joining raises the film's levels against the substrate's, from where a common vacuum level puts them.", "standard_errors": "Rough allowances for tied endings, a field in a slab, charge in r²SCAN's bands or a semimetal's gap on the k-mesh. They aren't statistical, and leave out the method's own error."}, "search": ["the learned potential PET-MAD, with D3's dispersion, relaxed 32 placings of 2 pairs of endings, and has a work of separation of 0.87 J/m² for this one", "Ba₄As₂O ends, before relaxing and in one cell of its face, in Ba, As at 0.7 Å", "NdCd ends, before relaxing and in one cell of its face, in Cd, Nd at 1.9 Å", "the potential has no spin, and was given La in place of Nd"], "other_endings": ["in the same DFT with NdCd ending in Nd, Cd at 1.9 Å, which ranks 0.00 J/m² behind: electron barrier −0.42 eV, hole barrier 1.55 eV, dipole +1.16 eV and work of separation 0.85 J/m², with a bare work function of 2.89 eV for NdCd and Nd–As nearest across (its joined cell's furthest atom, of As, moved 0.79 Å; less sure, for charge in r²SCAN's own bands and a negative barrier)", "another pair of endings ties with the first, in this ranking or in the potential's alone, so its values could have come first"], "bonding": "shortest distance across 2.60 Å (Cd–As, the film's atom first); contacts within 1.17 times their covalent radii and 0.7 Å of both atoms' shortest: Cd–As 3.8 per nm² at 2.60–2.78 Å, Cd–Ba 3.8 per nm² at 3.14–4.02 Å", "structure": {"cell_A": [[5.136, 10.272, 0.0], [-10.272, 5.136, 0.0], [0.0, 0.0, 53.76]], "symbols": "Ba As Ba Ba O As Ba Ba As Ba Ba O As Ba Ba As Ba Ba O As Ba Ba As Ba Ba O As Ba Ba As Ba Ba O As Ba Ba As Ba Ba O As Ba Ba As Ba Ba O As Ba Ba As Ba Ba O As Ba Ba As Ba Ba O As Ba Ba As Ba Ba O As Ba Ba As Ba Ba O As Ba Ba As Ba Ba O As Ba Ba As Ba Ba O As Ba Ba As Ba Ba O As Ba Ba As Ba Ba O As Ba Nd Cd Nd Cd Nd Cd Nd Cd Nd Cd Nd Cd Nd Cd Nd Cd Nd Cd Nd Cd Nd Cd Nd Cd Nd Cd Nd Cd Nd Cd Nd Cd Nd Cd Nd Cd Nd Cd Nd Cd Nd Cd Nd Cd Nd Cd Nd Cd Nd Cd Nd Cd Nd Cd Nd Cd Nd Cd Nd Cd Nd Cd Nd Cd Nd Cd Nd Cd Nd Cd Nd Cd", "substrate_atoms": 105, "positions_from_the_learned_potential_A": [[-5.13, 5.15, 7.0], [-2.57, 7.7, 7.74], [-2.57, 5.14, 9.98], [-5.14, 7.71, 9.98], [-5.13, 5.14, 9.57], [-2.57, 7.7, 12.47], [-5.14, 5.14, 13.15], [-2.57, 7.7, 15.73], [-5.14, 5.14, 16.41], [-5.14, 7.7, 18.75], [-2.57, 5.14, 18.75], [-2.57, 7.7, 18.75], [-5.14, 5.14, 21.09], [-2.57, 7.7, 21.77], [-5.14, 5.14, 24.35], [-2.57, 7.7, 25.03], [-2.54, 5.14, 27.42], [-5.15, 7.73, 27.38], [-5.13, 5.14, 27.65], [-2.65, 7.71, 29.75], [-5.1, 5.26, 30.31], [-5.13, 10.29, 7.0], [-2.57, 12.84, 7.74], [-2.57, 10.27, 9.98], [-5.14, 12.85, 9.98], [-5.13, 10.28, 9.57], [-2.57, 12.84, 12.47], [-5.14, 10.27, 13.15], [-2.57, 12.84, 15.73], [-5.14, 10.27, 16.41], [-5.14, 12.84, 18.75], [-2.57, 10.27, 18.75], [-2.57, 12.84, 18.75], [-5.14, 10.27, 21.09], [-2.57, 12.84, 21.77], [-5.14, 10.27, 24.35], [-2.57, 12.84, 25.03], [-2.55, 10.29, 27.52], [-5.13, 12.84, 27.46], [-5.13, 10.28, 27.81], [-2.53, 12.83, 29.73], [-5.1, 10.27, 30.51], [0.0, 0.01, 7.0], [-7.71, 7.7, 7.74], [-7.71, 5.14, 9.98], [-0.0, 2.57, 9.98], [-10.27, 5.14, 9.57], [-7.7, 7.7, 12.47], [0.0, 0.0, 13.15], [-7.7, 7.7, 15.73], [0.0, 0.0, 16.41], [0.0, 2.57, 18.75], [-7.7, 5.14, 18.75], [-7.7, 7.7, 18.75], [0.0, 0.0, 21.09], [-7.7, 7.7, 21.77], [0.0, 0.0, 24.35], [-7.7, 7.7, 25.03], [-7.72, 5.1, 27.43], [-0.0, 2.55, 27.44], [5.13, 10.27, 27.85], [-7.71, 7.66, 29.67], [-5.13, 15.39, 30.52], [0.0, 5.15, 7.0], [2.56, 7.7, 7.74], [2.57, 5.14, 9.98], [-0.0, 7.71, 9.98], [0.0, 5.14, 9.57], [2.57, 7.7, 12.47], [0.0, 5.14, 13.15], [2.57, 7.7, 15.73], [0.0, 5.14, 16.41], [0.0, 7.7, 18.75], [2.57, 5.14, 18.75], [2.57, 7.7, 18.75], [0.0, 5.14, 21.09], [2.57, 7.7, 21.77], [0.0, 5.14, 24.35], [2.57, 7.7, 25.03], [2.57, 5.15, 27.44], [-0.04, 7.72, 27.53], [0.01, 5.13, 27.8], [2.57, 7.71, 29.62], [0.06, 4.99, 30.48], [0.0, 10.29, 7.0], [-2.57, 2.57, 7.74], [2.57, 10.27, 9.98], [-5.14, 2.57, 9.98], [0.0, 10.28, 9.57], [-2.57, 2.57, 12.47], [0.0, 10.27, 13.15], [-2.57, 2.57, 15.73], [0.0, 10.27, 16.41], [-5.14, 2.57, 18.75], [2.57, 10.27, 18.75], [-2.57, 2.57, 18.75], [0.0, 10.27, 21.09], [-2.57, 2.57, 21.77], [0.0, 10.27, 24.35], [-2.57, 2.57, 25.03], [2.56, 10.28, 27.48], [0.02, 12.83, 27.47], [0.01, 10.27, 27.95], [-2.53, 2.61, 29.77], [0.01, 10.34, 30.61], [0.64, 3.93, 46.76], [-7.06, 9.93, 44.93], [0.64, 3.94, 42.85], [-7.06, 9.93, 40.85], [0.64, 3.94, 38.95], [-7.05, 9.84, 36.84], [0.51, 3.59, 34.77], [-7.17, 10.17, 33.4], [2.35, 7.35, 46.76], [-5.35, 13.35, 44.93], [2.35, 7.36, 42.85], [-5.35, 13.36, 40.85], [2.35, 7.36, 38.95], [-5.16, 13.28, 36.85], [2.4, 7.42, 35.33], [-5.31, 13.06, 33.35], [4.06, 10.78, 46.76], [-8.78, 6.5, 44.93], [4.06, 10.79, 42.85], [-8.77, 6.51, 40.85], [4.07, 10.79, 38.95], [-8.78, 6.58, 37.01], [3.77, 10.79, 34.76], [-7.9, 7.27, 32.32], [-6.21, 7.35, 46.76], [-3.64, 8.21, 44.93], [-6.21, 7.36, 42.85], [-3.64, 8.22, 40.85], [-6.21, 7.36, 38.95], [-3.56, 8.15, 37.0], [-5.92, 7.49, 34.86], [-2.88, 7.92, 32.44], [-4.5, 10.78, 46.76], [-1.93, 11.64, 44.93], [-4.5, 10.79, 42.85], [-1.93, 11.64, 40.85], [-4.49, 10.79, 38.95], [-2.0, 11.8, 36.97], [-4.03, 10.56, 34.76], [-2.34, 12.52, 32.42], [-2.78, 14.2, 46.76], [-5.35, 4.79, 44.93], [-2.78, 14.21, 42.85], [-5.35, 4.8, 40.85], [-2.78, 14.21, 38.95], [-5.35, 4.75, 36.81], [-8.11, 4.32, 34.88], [-5.41, 4.62, 33.39], [-2.78, 5.64, 46.76], [-0.22, 6.5, 44.93], [-2.78, 5.65, 42.85], [-0.21, 6.51, 40.85], [-2.78, 5.65, 38.95], [-0.27, 6.39, 36.84], [-2.7, 5.5, 34.83], [-0.01, 6.62, 33.43], [-1.07, 9.06, 46.76], [1.5, 9.93, 44.93], [-1.07, 9.07, 42.85], [1.5, 9.93, 40.85], [-1.07, 9.08, 38.95], [1.48, 10.01, 37.02], [-1.1, 9.19, 34.96], [2.33, 7.96, 32.2], [0.64, 12.49, 46.76], [-1.93, 3.08, 44.93], [0.64, 12.5, 42.85], [-1.93, 3.08, 40.85], [0.64, 12.5, 38.95], [-1.97, 3.06, 36.95], [0.45, 12.32, 34.89], [-2.45, 2.94, 32.47]], "relaxed_positions_A": [[-5.13, 5.15, 7.0], [-2.57, 7.7, 7.74], [-2.57, 5.14, 9.98], [-5.14, 7.71, 9.98], [-5.13, 5.14, 9.57], [-2.57, 7.7, 12.47], [-5.14, 5.14, 13.15], [-2.57, 7.7, 15.73], [-5.14, 5.14, 16.41], [-5.14, 7.7, 18.75], [-2.57, 5.14, 18.75], [-2.57, 7.7, 18.75], [-5.14, 5.14, 21.09], [-2.57, 7.7, 21.77], [-5.14, 5.14, 24.35], [-2.57, 7.7, 25.03], [-2.55, 5.14, 27.42], [-5.16, 7.72, 27.4], [-5.13, 5.12, 27.53], [-2.64, 7.71, 29.7], [-5.1, 5.17, 30.32], [-5.13, 10.29, 7.0], [-2.57, 12.84, 7.74], [-2.57, 10.27, 9.98], [-5.14, 12.85, 9.98], [-5.13, 10.28, 9.57], [-2.57, 12.84, 12.47], [-5.14, 10.27, 13.15], [-2.57, 12.84, 15.73], [-5.14, 10.27, 16.41], [-5.14, 12.84, 18.75], [-2.57, 10.27, 18.75], [-2.57, 12.84, 18.75], [-5.14, 10.27, 21.09], [-2.57, 12.84, 21.77], [-5.14, 10.27, 24.35], [-2.57, 12.84, 25.03], [-2.55, 10.27, 27.47], [-5.12, 12.84, 27.45], [-5.12, 10.28, 27.68], [-2.52, 12.81, 29.68], [-5.05, 10.29, 30.52], [0.0, 0.01, 7.0], [-7.71, 7.7, 7.74], [-7.71, 5.14, 9.98], [-0.0, 2.57, 9.98], [-10.27, 5.14, 9.57], [-7.7, 7.7, 12.47], [0.0, 0.0, 13.15], [-7.7, 7.7, 15.73], [0.0, 0.0, 16.41], [0.0, 2.57, 18.75], [-7.7, 5.14, 18.75], [-7.7, 7.7, 18.75], [0.0, 0.0, 21.09], [-7.7, 7.7, 21.77], [0.0, 0.0, 24.35], [-7.7, 7.7, 25.03], [-7.71, 5.09, 27.42], [0.0, 2.55, 27.42], [5.13, 10.27, 27.74], [-7.72, 7.65, 29.64], [-5.12, 15.42, 30.53], [0.0, 5.15, 7.0], [2.56, 7.7, 7.74], [2.57, 5.14, 9.98], [-0.0, 7.71, 9.98], [0.0, 5.14, 9.57], [2.57, 7.7, 12.47], [0.0, 5.14, 13.15], [2.57, 7.7, 15.73], [0.0, 5.14, 16.41], [0.0, 7.7, 18.75], [2.57, 5.14, 18.75], [2.57, 7.7, 18.75], [0.0, 5.14, 21.09], [2.57, 7.7, 21.77], [0.0, 5.14, 24.35], [2.57, 7.7, 25.03], [2.58, 5.14, 27.43], [-0.03, 7.71, 27.5], [0.02, 5.12, 27.67], [2.59, 7.69, 29.57], [0.06, 5.02, 30.45], [0.0, 10.29, 7.0], [-2.57, 2.57, 7.74], [2.57, 10.27, 9.98], [-5.14, 2.57, 9.98], [0.0, 10.28, 9.57], [-2.57, 2.57, 12.47], [0.0, 10.27, 13.15], [-2.57, 2.57, 15.73], [0.0, 10.27, 16.41], [-5.14, 2.57, 18.75], [2.57, 10.27, 18.75], [-2.57, 2.57, 18.75], [0.0, 10.27, 21.09], [-2.57, 2.57, 21.77], [0.0, 10.27, 24.35], [-2.57, 2.57, 25.03], [2.57, 10.28, 27.5], [0.03, 12.81, 27.45], [0.01, 10.26, 27.86], [-2.53, 2.6, 29.77], [-0.01, 10.3, 30.6], [0.63, 3.94, 46.57], [-7.07, 9.94, 44.74], [0.63, 3.95, 42.66], [-7.07, 9.95, 40.66], [0.63, 3.95, 38.76], [-7.08, 9.93, 36.77], [0.55, 3.67, 34.8], [-7.15, 10.17, 33.43], [2.34, 7.37, 46.57], [-5.36, 13.37, 44.74], [2.34, 7.38, 42.66], [-5.36, 13.37, 40.66], [2.34, 7.38, 38.76], [-5.22, 13.28, 36.78], [2.37, 7.48, 35.23], [-5.35, 13.13, 33.34], [4.05, 10.79, 46.57], [-8.79, 6.52, 44.74], [4.05, 10.8, 42.66], [-8.78, 6.52, 40.66], [4.06, 10.8, 38.76], [-8.81, 6.58, 36.93], [3.86, 10.82, 34.87], [-7.76, 7.36, 32.31], [-6.22, 7.37, 46.57], [-3.65, 8.23, 44.74], [-6.22, 7.38, 42.66], [-3.65, 8.23, 40.66], [-6.22, 7.38, 38.76], [-3.61, 8.19, 36.93], [-6.1, 7.46, 34.98], [-2.73, 7.86, 32.41], [-4.51, 10.79, 46.57], [-1.94, 11.65, 44.74], [-4.51, 10.8, 42.66], [-1.94, 11.66, 40.66], [-4.5, 10.8, 38.76], [-1.97, 11.77, 36.91], [-4.15, 10.65, 34.8], [-2.4, 12.66, 32.4], [-2.79, 14.22, 46.57], [-5.36, 4.81, 44.74], [-2.79, 14.22, 42.66], [-5.36, 4.81, 40.66], [-2.79, 14.23, 38.76], [-5.36, 4.75, 36.76], [-8.1, 4.26, 34.89], [-5.45, 4.73, 33.42], [-2.79, 5.66, 46.57], [-0.23, 6.52, 44.74], [-2.79, 5.66, 42.66], [-0.22, 6.52, 40.66], [-2.79, 5.67, 38.76], [-0.25, 6.38, 36.78], [-2.75, 5.58, 34.85], [-0.06, 6.55, 33.44], [-1.08, 9.08, 46.57], [1.49, 9.94, 44.74], [-1.08, 9.09, 42.66], [1.49, 9.95, 40.66], [-1.08, 9.09, 38.76], [1.47, 10.05, 36.94], [-1.12, 9.09, 35.04], [2.32, 7.75, 32.16], [0.63, 12.5, 46.57], [-1.94, 3.09, 44.74], [0.63, 12.51, 42.66], [-1.94, 3.1, 40.66], [0.63, 12.51, 38.76], [-1.98, 3.09, 36.89], [0.49, 12.46, 34.9], [-2.54, 3.07, 32.5]], "largest_force_eV_per_A": 0.078}, "notes_on_the_results": {"warnings": ["The Fermi level has reached r²SCAN's own conduction band, whose carriers hold it back, so the barriers are less sure. The edges are read just behind the relaxed atoms.", "A negative barrier's size isn't reliable, since the edges were corrected after the charge had settled, and the k-mesh misses the band's extremum. It means that there is little or no barrier, and that the other is about the gap.", "The joined cell has rearranged, moving an atom of Cd in NdCd by 2.5 Å, and another search could end elsewhere.", "The crystals have begun to react or mix, and the values include that. These atoms have lost at least half of their shortest bonds to their own crystal, and are bonded to the other: 1 Cd of NdCd (from Nd to As)."]}, "run_times": ["structure search with the learned potential PET-MAD and D3 (177 atoms): 243 s on 16 vCPUs (AMD EPYC).", "r²SCAN+rVV10 potentials and edges of a bulk crystal in our DFT code (7 atoms): 6 s on 16 vCPUs (AMD EPYC).", "HSE06 band edges of a bulk crystal in our DFT code (7 atoms): 10 s on 16 vCPUs (AMD EPYC).", "r²SCAN+rVV10 relaxation of a slab in our DFT code, 2 runs (105 to 177 atoms): 205 to 1,426 s each on 16 vCPUs (AMD EPYC).", "r²SCAN+rVV10 single point of a slab in our DFT code (177 atoms): 520 s on 60 vCPUs (Intel Xeon).", "r²SCAN+rVV10 single point of a slab in our DFT code (105 atoms): 338 s on 16 vCPUs (AMD EPYC).", "r²SCAN+rVV10 relaxation of a slab in our DFT code, 2 runs (72 atoms): 923 to 1,094 s each on 16 vCPUs (AMD EPYC, Intel Xeon).", "r²SCAN+rVV10 single point of a slab in our DFT code, 2 runs (72 atoms): 701 to 785 s each on 16 vCPUs (AMD EPYC).", "r²SCAN+rVV10 relaxation of a slab in our DFT code (177 atoms): 4,186 s on 60 vCPUs (Intel Xeon).", "r²SCAN+rVV10 single point of a slab in our DFT code (177 atoms): 8,696 s on 60 vCPUs (Intel Xeon)."]}